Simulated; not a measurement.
{"material": "P-4m2 Ga₂AsP(001) [zincblende (100)] on Cmc2₁ SrBi₂Ta₂O₉(100)", "family": "junctions of semiconductors and insulators", "design": {"substrate": "SrBi2Ta2O9", "film": "Ga2AsP", "fit": 1}, "method": "One abrupt interface between two stoichiometric slabs in vacuum, at 0 K, with the film strained to the substrate. Indices are on the axes of each space group's standard setting. Each crystal was relaxed beforehand in r²SCAN+rVV10 in VASP. The learned potential PET-MAD ranked its faces and endings, and with D3 chose the arrangement, and but for magnetic metals and some other magnets set the film's thinning and inner displacements and each slab's far face, which DFT holds as they are. r²SCAN+rVV10 in our DFT code (PAW, 480 eV, dipole correction) relaxed up to 6 Å on each side of the interface, and the same atoms of each slab alone, for up to three pairs of endings. The values are those of the pair with the highest work of separation less the cost of its two cuts, which is the potential's less what the bare slabs gain in DFT. A further search with PET-MAD and D3 then tried Ga₂AsP(001) with endings that keep alternate atoms of a plane, as on a chessboard. Its best pair of endings was relaxed in the same way, with its next if that was within 0.5 J/m², unless the potential put them over 1.5 J/m² behind the first search's best. They're ranked against single points of the first search's leading pair on that build, whose relaxed bare substrate they use where they share it. In that ranking the cuts' costs are from the bare slabs' DFT energies. Any lead of under 0.4 J/m² then counts as a tie, as does one against a further pair that rests on the cost of a slab whose two faces are unlike. Band edges are those of the unstrained bulk crystals in HSE06, plus any spin–orbit shift, lined up by the atoms' potentials in each slab's middle, and followed to the interface along any field there. The spin–orbit shifts of SrBi₂Ta₂O₉ are HSE06's own, on that build. They're how far the whole zone's edges move, against the mean potential, when the coupling is turned on. The spin–orbit shifts of Ga₂AsP are from r²SCAN in VASP.", "check_against_measurements": {"summary": "The valence offsets were compared with published measurements on 103 pairs, whatever face was measured, and the conduction offsets on 40, many of them derived from measured gaps. They were 0.91 and 0.93 eV off (root mean square). Half of the valence offsets were within 0.38 eV, but 19 missed by over 1 eV, and the worst by 3.9 eV. Sorted afterwards, those with a face that is said to be made neutral by a partly filled plane, or with a warning of a field, did no better than predicting no change, and those with a gap of over 6 eV were about 1.2 eV off. The work and the dipole are unchecked. About a fifth of the library was added after this comparison: most of its magnets, ordered alloys and semimetals, every crystal of over 24 atoms, and those with Pr, Nd or a noble gas.", "properties": {"valence offset": {"bar": "missed, with a mean error in a change of 0.92 eV, against a bar of 0.35 and 1.76 for predicting no change", "least_change_taken_as_resolved": "0.95 eV"}, "conduction offset": {"bar": "missed, with a mean error in a change of 0.70 eV, against a bar of 0.35 and 1.42 for predicting no change", "least_change_taken_as_resolved": "0.95 eV"}}}, "known_limit": "Our DFT code often warns that a k-mesh, which is shifted off Γ, lacks the crystal's symmetry. For 107 bulk crystals with that warning, the HSE06 gaps were within 0.1 eV of VASP's. Its effect on the slabs is untested.", "warnings": ["Under this face, Ga₂AsP's ordered cell has planes with unlike shares of As and P, where a random alloy's are alike. So its bare levels and the values belong to this ordering and ending, and needn't be the alloy's.", "Only those faces of SrBi₂Ta₂O₉ that have small cells were tried, so it may have one of lower energy.", "Ga₂AsP is a small ordered cell, which stands for a crystal whose mixed atoms are usually disordered. Its gap and band edges may differ from a random one's by a few tenths of an eV.", "Nothing tests how far the two crystals would react in time, or whether this interface could be grown. Other faces, endings or oxygen contents can give very different values."], "caution": "Some of these results are doubtful; see the notes after them.", "substrate": {"formula": "SrBi2Ta2O9", "space_group": "Cmc2_1", "lattice_lengths_A": [24.755, 5.533, 5.518], "face": "(100)", "cells_in_the_ending": 1, "outer_planes_before_relaxing": "O₂, Bi₂ at 1.3 Å, O₂ at 2.3 Å (the cut goes through a plane of O₄, and leaves it partly filled, with O₂)", "on_the_relaxed_bare_face": "each element's outermost atom lies at a depth of 0.0 Å for O, 1.1 Å for Bi, 4.2 Å for Ta and 6.3 Å for Sr", "hse06_gap_eV": 3.74, "r2scan_rvv10_gap_without_spin_orbit_coupling_eV": 2.9, "spin_orbit_coupling_included": true, "bare_ionisation_energy_eV": null, "bare_electron_affinity_eV": null}, "film": {"formula": "Ga2AsP", "space_group": "P-4m2", "lattice_lengths_A": [3.912, 3.912, 5.561], "face": "(001)", "cells_in_the_ending": 2, "outer_planes_before_relaxing": "Ga, P₂ at 1.3 Å, Ga₂ at 2.7 Å", "on_the_relaxed_bare_face": "each element's outermost atom lies at a depth of 0.0 Å for Ga, 0.2 Å for P and 3.1 Å for As", "note": "The lattice lengths are the unstrained crystal's, and the bare levels the strained film's.", "hse06_gap_eV": 1.76, "r2scan_rvv10_gap_without_spin_orbit_coupling_eV": 1.45, "spin_orbit_coupling_included": true, "bare_ionisation_energy_eV": 5.08, "bare_electron_affinity_eV": 3.32}, "fit": "2 cells of Ga₂AsP(001) on 1 of SrBi₂Ta₂O₉(100), with [110] along [001], in 30.5 Å² and 88 atoms; the film is strained by +0.0% and −0.3% in the plane and +0.2% along its normal", "values": {"valence_offset_eV": 2.33, "conduction_offset_eV": 0.35, "work_of_separation_J_per_m2": null, "shortest_distance_across_A": 1.87, "interface_dipole_eV": null, "alignment": "staggered (type II), with the lower conduction edge in SrBi₂Ta₂O₉ and the higher valence edge in Ga₂AsP"}, "standard_errors": {"work_of_separation_J_per_m2": null, "valence_offset_eV": 0.25, "conduction_offset_eV": 0.25, "interface_dipole_eV": null, "shortest_distance_across_A": 0.04}, "definitions": {"valence_offset_eV": "The film's valence edge less the substrate's.", "conduction_offset_eV": "The film's conduction edge less the substrate's.", "work_of_separation_J_per_m2": "The energy to part the interface into two relaxed slabs, with the film still strained.", "shortest_distance_across_A": "The shortest distance between an atom of the substrate and one of the film.", "interface_dipole_eV": "How far joining raises the film's levels against the substrate's, from where a common vacuum level puts them.", "standard_errors": "Rough allowances for tied endings, a field in a slab, charge in r²SCAN's bands or a semimetal's gap on the k-mesh. They aren't statistical, and leave out the method's own error."}, "search": ["SrBi₂Ta₂O₉ ends, before relaxing and in one cell of its face, in O₂, Bi₂ at 1.3 Å, O₂ at 2.3 Å (the cut goes through a plane of O₄, and leaves it partly filled, with O₂)", "Ga₂AsP(001) is made neutral by a partly filled outer plane, and ends, before relaxing and in 2 cells of its face, in Ga, P₂ at 1.3 Å, Ga₂ at 2.7 Å", "Ga₂AsP's indices are on its ordered cell's axes, and its (001) is the (100) face of its parent zincblende"], "other_endings": null, "bonding": "shortest distance across 1.87 Å (Ga–O, the film's atom first); contacts within 1.17 times their covalent radii and 0.7 Å of both atoms' shortest: Ga–O 6.6 per nm² at 1.87–1.90 Å, P–Bi 3.3 per nm² at 2.65 Å", "structure": {"cell_A": [[5.518, 0.0, 0.0], [0.0, 5.533, 0.0], [0.0, 0.0, 60.48]], "symbols": "O O Bi Bi O O Ta Ta O O O O Sr Sr O O O O O O Ta Ta O O Bi Bi O O O O Bi Bi O O Ta Ta O O O O Sr Sr O O O O Ta Ta O O O O Bi Bi O O Ga As As Ga Ga P P Ga Ga As As Ga Ga P P Ga Ga As As Ga Ga P P Ga Ga As As Ga Ga P P Ga", "substrate_atoms": 56, "positions_from_the_learned_potential_A": [[1.39, 0.34, 6.59], [4.15, 5.21, 6.59], [5.3, 0.95, 7.7], [2.54, 4.6, 7.69], [2.87, 0.78, 9.01], [0.11, 4.76, 9.01], [2.83, 1.35, 10.81], [0.07, 4.18, 10.81], [4.29, 2.71, 10.74], [1.53, 2.82, 10.75], [1.44, 0.04, 11.26], [4.2, 5.49, 11.27], [2.79, 4.14, 12.88], [0.03, 1.39, 12.88], [0.13, 3.92, 12.88], [2.89, 1.61, 12.88], [4.17, 5.45, 14.6], [1.41, 0.08, 14.6], [1.6, 2.88, 14.98], [4.36, 2.65, 14.98], [0.07, 4.16, 14.98], [2.83, 1.37, 14.98], [0.15, 4.5, 16.83], [2.91, 1.03, 16.83], [2.55, 4.32, 17.83], [5.3, 1.22, 17.83], [1.3, 2.82, 19.04], [4.06, 2.71, 19.04], [4.06, 5.48, 19.1], [1.3, 0.05, 19.1], [5.3, 3.98, 20.32], [2.55, 1.55, 20.32], [2.91, 3.8, 21.31], [0.15, 1.73, 21.31], [2.83, 4.14, 23.16], [0.07, 1.39, 23.16], [4.36, 5.42, 23.16], [1.6, 0.12, 23.16], [1.41, 2.85, 23.55], [4.17, 2.68, 23.55], [2.79, 1.37, 25.26], [0.03, 4.16, 25.26], [0.13, 1.16, 25.26], [2.89, 4.38, 25.26], [4.17, 2.71, 27.03], [1.44, 2.82, 26.88], [0.06, 1.4, 27.33], [2.8, 4.16, 27.35], [1.57, 0.09, 27.28], [4.31, 5.46, 27.39], [0.4, 1.72, 29.15], [2.62, 3.76, 29.21], [2.42, 1.76, 29.89], [5.5, 3.82, 32.1], [3.8, 2.68, 31.94], [1.33, 1.86, 31.69], [5.17, 4.42, 53.89], [1.26, 0.5, 53.77], [3.56, 2.81, 53.77], [5.17, 1.65, 52.24], [2.41, 4.42, 52.24], [1.03, 3.03, 50.87], [3.8, 0.25, 50.87], [2.41, 1.64, 49.53], [5.17, 4.41, 49.53], [1.03, 0.26, 48.09], [3.79, 3.02, 48.09], [5.17, 1.64, 46.65], [2.41, 4.41, 46.65], [1.03, 3.02, 45.3], [3.79, 0.26, 45.3], [2.41, 1.64, 43.96], [5.17, 4.41, 43.96], [1.03, 0.26, 42.52], [3.79, 3.02, 42.52], [5.17, 1.64, 41.07], [2.41, 4.41, 41.07], [1.03, 3.02, 39.73], [3.79, 0.26, 39.73], [2.42, 1.66, 38.4], [5.17, 4.38, 38.38], [1.04, 0.28, 36.99], [3.79, 3.01, 36.93], [5.12, 1.54, 35.5], [2.47, 4.52, 35.55], [1.06, 3.04, 34.38], [3.88, 0.13, 34.03], [2.6, 1.85, 33.11]], "relaxed_positions_A": [[1.39, 0.34, 6.59], [4.15, 5.21, 6.59], [5.3, 0.95, 7.7], [2.54, 4.6, 7.69], [2.87, 0.78, 9.01], [0.11, 4.76, 9.01], [2.83, 1.35, 10.81], [0.07, 4.18, 10.81], [4.29, 2.71, 10.74], [1.53, 2.82, 10.75], [1.44, 0.04, 11.26], [4.2, 5.49, 11.27], [2.79, 4.14, 12.88], [0.03, 1.39, 12.88], [0.13, 3.92, 12.88], [2.89, 1.61, 12.88], [4.17, 5.45, 14.6], [1.41, 0.08, 14.6], [1.6, 2.88, 14.98], [4.36, 2.65, 14.98], [0.07, 4.16, 14.98], [2.83, 1.37, 14.98], [0.15, 4.5, 16.83], [2.91, 1.03, 16.83], [2.55, 4.32, 17.83], [5.3, 1.22, 17.83], [1.3, 2.82, 19.04], [4.06, 2.71, 19.04], [4.06, 5.48, 19.1], [1.3, 0.05, 19.1], [5.3, 3.98, 20.32], [2.55, 1.55, 20.32], [2.91, 3.8, 21.31], [0.15, 1.73, 21.31], [2.83, 4.14, 23.16], [0.07, 1.39, 23.16], [4.36, 5.42, 23.16], [1.6, 0.12, 23.16], [1.41, 2.85, 23.55], [4.17, 2.68, 23.55], [2.79, 1.37, 25.26], [0.03, 4.16, 25.26], [0.13, 1.16, 25.26], [2.89, 4.38, 25.26], [4.17, 2.71, 27.02], [1.44, 2.83, 26.88], [0.06, 1.4, 27.34], [2.8, 4.15, 27.36], [1.58, 0.1, 27.28], [4.3, 5.47, 27.39], [0.4, 1.73, 29.15], [2.62, 3.75, 29.21], [2.41, 1.75, 29.91], [5.49, 3.85, 32.13], [3.78, 2.72, 31.95], [1.33, 1.83, 31.7], [5.19, 4.43, 53.9], [1.28, 0.51, 53.79], [3.58, 2.82, 53.79], [5.19, 1.66, 52.26], [2.43, 4.43, 52.26], [1.05, 3.05, 50.89], [3.82, 0.27, 50.89], [2.43, 1.65, 49.55], [5.19, 4.42, 49.55], [1.05, 0.27, 48.11], [3.81, 3.03, 48.11], [5.19, 1.65, 46.67], [2.43, 4.42, 46.67], [1.05, 3.03, 45.32], [3.81, 0.27, 45.32], [2.43, 1.65, 43.98], [5.19, 4.42, 43.98], [1.05, 0.27, 42.54], [3.81, 3.03, 42.54], [5.19, 1.65, 41.09], [2.43, 4.42, 41.09], [1.05, 3.03, 39.75], [3.81, 0.27, 39.75], [2.43, 1.68, 38.42], [5.2, 4.4, 38.4], [1.06, 0.29, 37.0], [3.81, 3.02, 36.95], [5.14, 1.55, 35.51], [2.5, 4.53, 35.56], [1.09, 3.05, 34.4], [3.91, 0.13, 34.02], [2.6, 1.84, 33.11]], "largest_force_eV_per_A": 0.019}, "notes_on_the_results": {"warnings": ["SrBi₂Ta₂O₉'s bare levels, and so the dipole, are those of its partly filled plane, and may be far from a real surface's. So may the line-up, where the crystals hardly bond.", "Ga₂AsP's bare levels, and so the dipole, are those of its partly filled plane, and may be far from a real surface's. So may the line-up, where the crystals hardly bond.", "The joined cell has rearranged, moving an atom of Bi in SrBi₂Ta₂O₉ by 1.9 Å, and another search could end elsewhere.", "Another arrangement ties with the reported one, so its values could have come first.", "The comparison with measurements had no search of the whole zone, and took every spin–orbit shift from r²SCAN, so it doesn't test how the edges of SrBi₂Ta₂O₉ are found here."], "why_null": "Values of other_endings, bare_ionisation_energy_eV, bare_electron_affinity_eV, work_of_separation_J_per_m2 and interface_dipole_eV that aren't known to be sound are left out."}, "run_times": ["structure search with the learned potential PET-MAD and D3 (88 atoms): 150 s on 16 vCPUs (Intel Xeon).", "r²SCAN+rVV10 potentials and edges of a bulk crystal in our DFT code, 2 runs (4 to 28 atoms): 7 to 16 s each on 16 vCPUs (AMD EPYC, Intel Xeon).", "HSE06 band edges of a bulk crystal in our DFT code (28 atoms): 33 s on 60 vCPUs (AMD EPYC).", "HSE06 band edges of a bulk crystal in our DFT code (4 atoms): 6 s on 16 vCPUs (AMD EPYC).", "r²SCAN+rVV10 relaxation of a slab in our DFT code, 5 runs (32 to 88 atoms): 29 to 368 s each on 16 vCPUs (AMD EPYC).", "r²SCAN+rVV10 single point of a slab in our DFT code, 5 runs (32 to 88 atoms): 27 to 97 s each on 16 vCPUs (AMD EPYC).", "structure search with the learned potential PET-MAD and D3 (88 atoms): 325 s on 16 vCPUs (AMD EPYC).", "r²SCAN+rVV10 single point of a slab in our DFT code, 3 runs (88 atoms): 62 to 301 s each on 16 vCPUs (AMD EPYC, Intel Xeon).", "r²SCAN+rVV10 single point of a slab in our DFT code, 4 runs (32 to 56 atoms): 35 to 98 s each on 8 vCPUs (AMD EPYC, Intel Xeon).", "potentials and band edges of a bulk crystal in our DFT code, in r²SCAN+rVV10, 2 runs (4 to 28 atoms): 4 to 16 s each on 16 vCPUs (AMD EPYC).", "r²SCAN+rVV10 relaxation of a slab in our DFT code, 2 runs (88 atoms): 143 to 362 s each on 16 vCPUs (AMD EPYC).", "r²SCAN+rVV10 relaxation of a slab in our DFT code, 2 runs (32 atoms): 67 to 279 s each on 8 vCPUs (AMD EPYC, Intel Xeon).", "energies of bare slabs, with their faces cut and relaxed, in the learned potential PET-MAD with D3, 2 runs (32 atoms): 23 to 24 s each on 4 vCPUs (AMD EPYC).", "HSE06 band edges of SrBi₂Ta₂O₉, at listed points and over the zone, in our DFT code (28 atoms): 77 s on 16 vCPUs (AMD EPYC).", "HSE06 band edges of SrBi₂Ta₂O₉ over the zone, without and with spin–orbit coupling, each started from r²SCAN, in our DFT code (28 atoms): 733 s on 16 vCPUs (Intel Xeon).", "HSE06 band edges of Ga₂AsP, at listed points and over the zone, in our DFT code (4 atoms): 11 s on 16 vCPUs (Intel Xeon)."]}